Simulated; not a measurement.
{"material": "P6₃/mmc V₂GaC(0001) on P-3m1 Sm₂O₂Se(01-11)", "family": "metals on semiconductors and insulators", "design": {"substrate": "Sm2O2Se", "film": "V2GaC", "fit": 1}, "method": "One abrupt interface between two stoichiometric slabs in vacuum, at 0 K, with the film strained to the substrate. Indices are on the axes of each space group's standard setting. Each crystal was relaxed beforehand in r²SCAN+rVV10 in VASP. The learned potential PET-MAD ranked its faces and endings, and with D3 chose the arrangement, and but for magnetic metals and some other magnets set the film's thinning and inner displacements and each slab's far face, which DFT holds as they are. r²SCAN+rVV10 in our DFT code (PAW, 480 eV, dipole correction) relaxed up to 6 Å on each side of the interface, and the same atoms of each slab alone, for up to three pairs of endings. The values are those of the pair with the highest work of separation less the cost of its two cuts, which is the potential's less what the bare slabs gain in DFT. Band edges are those of the unstrained bulk crystals in HSE06, plus any spin–orbit shift from r²SCAN in VASP, lined up by the atoms' potentials in each slab's middle, and followed to the interface along any field there.", "check_against_measurements": {"summary": "The barriers were compared with published measurements on 249 pairs, whatever face was measured and with a pair's two barriers related by its measured gap, and were 0.45 eV off for electrons and 0.53 for holes (root mean square), with the largest misses on wide gaps. Their differences between two substrates under one metal beat predicting none, though for electrons only narrowly without the gaps of over 5 eV, but those between two metals on one substrate didn't: they were 0.44 eV off against 0.38, though 70% of those measured at 0.2 eV or more had the right sign. The works were compared with those of 62 pairs, mostly from liquid drops on ceramics or glass and then raised by 28% (the median by which the solid metals' calculated surface energies exceed their liquids' measured surface tensions), and were 0.76 J/m² too high on average, most of all on nitrides, SiC and diamond, and their differences were worse than predicting none (1.04 against 0.54 J/m²). The dipole is unchecked. Where two metals' barriers were calculated to differ by 0.65 eV or more, the measured difference was typically a third of that, so a ranking of metals is the calculation's, and may not hold in real contacts. The 25 electron barriers that were calculated at 0.6 eV or less, with 1.5 eV or more for holes, were 0.5 eV too low on average. About a fifth of the library was added after this comparison: most of its magnets, ordered alloys and semimetals, every crystal of over 24 atoms, and those with Pr, Nd or a noble gas. Eleven electron barriers with those metals, seven of them Cr's, were then 0.77 eV off, or 0.43 without Cr on BN, which was 2.2 eV too low. Three more were stopped unfinished.", "properties": {"electron barrier": {"bar": "missed, with an error in a change of substrate of 0.63 eV, against a bar of 0.40 and 1.31 for predicting no change", "least_change_taken_as_resolved": "0.65 eV"}, "hole barrier": {"bar": "missed, with an error in a change of substrate of 0.80 eV, against a bar of 0.40 and 1.71 for predicting no change", "least_change_taken_as_resolved": "0.8 eV"}}, "failed": {"a barrier's change between two metals on one substrate": "an error of 0.44 eV, against a bar of 0.40 and 0.38 for predicting no change", "work of separation": "an error in a change of 1.04 J/m², against a bar of 0.45 and 0.54 for predicting no change"}}, "known_limit": "Against measurements of liquid metals on crystals with a gap, this method's works of separation did worse than predicting no change. They are those of ideal, clean faces, and can be many times the measured ones, above all on diamond, SiC and nitrides. Where our DFT code holds a lanthanide's 4f shell in the core, it uses pslibrary's PAW files with an added f projector. That projector was set by agreement with VASP, so a repeat in VASP isn't wholly independent.", "warnings": ["The 4f electrons of Sm are held in the core, as for a trivalent atom, by pslibrary's PAW files with an added f projector that was set by agreement with VASP.", "Nothing tests how far the two crystals would react in time, or whether this interface could be grown. Other faces, endings or oxygen contents can give very different values."], "substrate": {"formula": "Sm2O2Se", "space_group": "P-3m1", "lattice_lengths_A": [3.927, 3.927, 6.93], "face": "(01-11)", "cells_in_the_ending": 1, "outer_planes_before_relaxing": "O, Sm₂Se at 0.9 Å, O at 1.8 Å", "on_the_relaxed_bare_face": "each element's outermost atom lies at a depth of 0.0 Å for O, 0.5 Å for Se and 0.6 Å for Sm", "hse06_gap_eV": 2.97, "r2scan_rvv10_gap_without_spin_orbit_coupling_eV": 2.46, "spin_orbit_coupling_included": true, "bare_ionisation_energy_eV": 5.16, "bare_electron_affinity_eV": 2.19}, "film": {"formula": "V2GaC", "space_group": "P6_3/mmc", "lattice_lengths_A": [2.912, 2.912, 12.758], "face": "(0001)", "cells_in_the_ending": 1, "outer_planes_before_relaxing": "V, C at 1.1 Å, V at 2.2 Å", "on_the_relaxed_bare_face": "each element's outermost atom lies at a depth of 0.0 Å for V, 1.0 Å for C and 4.2 Å for Ga", "note": "The lattice lengths are the unstrained crystal's, and the bare levels the strained film's.", "bare_work_function_eV": 4.76}, "fit": "12 cells of V₂GaC(0001) on 3 of Sm₂O₂Se(01-11), with [5-1-40] along [1-213], in 90.9 Å² and 186 atoms; the film is strained by +4.9% and −1.6% in the plane and −1.2% along its normal", "values": {"electron_barrier_eV": 0.48, "hole_barrier_eV": 2.49, "work_of_separation_J_per_m2": 1.94, "shortest_distance_across_A": 2.02, "interface_dipole_eV": 2.09}, "standard_errors": {}, "definitions": {"electron_barrier_eV": "The substrate's conduction edge less the Fermi level.", "hole_barrier_eV": "The Fermi level less the substrate's valence edge.", "work_of_separation_J_per_m2": "The energy to part the interface into two relaxed slabs, with the film still strained.", "shortest_distance_across_A": "The shortest distance between an atom of the substrate and one of the film.", "interface_dipole_eV": "How far joining raises the film's levels against the substrate's, from where a common vacuum level puts them."}, "search": ["the learned potential PET-MAD, with D3's dispersion, relaxed 32 placings of 2 pairs of endings, and has a work of separation of 2.52 J/m² for this one", "Sm₂O₂Se ends, before relaxing and in one cell of its face, in O, Sm₂Se at 0.9 Å, O at 1.8 Å", "V₂GaC ends, before relaxing and in one cell of its face, in V, C at 1.1 Å, V at 2.2 Å", "the potential has no spin, and was given Y in place of Sm"], "other_endings": [], "bonding": "shortest distance across 2.02 Å (V–O, the film's atom first); contacts within 1.17 times their covalent radii and 0.7 Å of both atoms' shortest: V–O 5.5 per nm² at 2.02–2.54 Å, V–Se 8.8 per nm² at 2.58–2.91 Å, V–Sm 6.6 per nm² at 3.08–3.25 Å", "structure": {"cell_A": [[-1.963, 7.72, 0.0], [-11.78, 0.0, 0.0], [0.0, 0.0, 43.2]], "symbols": "O Sm Se Sm O O Sm Se Sm O O Sm Se Sm O O Sm Se Sm O O Sm Se Sm O O Sm Se Sm O O Sm Se Sm O O Sm Se Sm O O Sm Se Sm O O Sm Se Sm O O Sm Se Sm O O Sm Se Sm O O Sm Se Sm O O Sm Se Sm O O Sm Se Sm O O Sm Se Sm O O Sm Se Sm O O Sm Se Sm O Ga V C V Ga V C V Ga V C V Ga V C V Ga V C V Ga V C V Ga V C V Ga V C V Ga V C V Ga V C V Ga V C V Ga V C V Ga V C V Ga V C V Ga V C V Ga V C V Ga V C V Ga V C V Ga V C V Ga V C V Ga V C V Ga V C V Ga V C V Ga V C V", "substrate_atoms": 90, "positions_from_the_learned_potential_A": [[-3.93, 3.09, 7.31], [-5.89, 2.13, 7.83], [-5.89, 7.4, 7.72], [-3.93, 5.11, 8.18], [-5.89, 4.17, 8.88], [-5.89, 1.57, 10.0], [-3.93, 0.56, 10.67], [-3.93, 5.97, 10.88], [-5.89, 3.62, 11.02], [-3.93, 2.64, 11.7], [-3.93, 0.1, 12.89], [-3.93, 6.79, 13.65], [-5.89, 4.49, 13.78], [-3.93, 2.2, 13.92], [-5.89, 1.17, 14.68], [-3.93, 6.33, 15.94], [-5.89, 5.29, 16.7], [-3.93, 3.0, 16.84], [-5.89, 0.7, 16.97], [-5.89, 7.39, 17.73], [-5.89, 4.85, 18.95], [-3.95, 3.88, 19.63], [-5.9, 1.49, 19.9], [-5.9, 6.95, 19.88], [-3.94, 6.02, 20.65], [-3.99, 3.43, 21.83], [-5.92, 2.6, 22.67], [-9.99, 7.71, 23.34], [-3.83, 5.42, 22.81], [-5.85, 4.72, 23.83], [-11.78, 3.09, 7.31], [-1.97, 2.13, 7.83], [-1.96, 7.4, 7.72], [-11.78, 5.11, 8.18], [-1.96, 4.17, 8.88], [-1.96, 1.57, 10.0], [-11.78, 0.56, 10.67], [-11.78, 5.97, 10.88], [-1.96, 3.62, 11.02], [-11.78, 2.64, 11.7], [-11.78, 0.1, 12.89], [-11.78, 6.79, 13.65], [-1.96, 4.49, 13.78], [-11.78, 2.2, 13.92], [-1.96, 1.17, 14.68], [-11.78, 6.33, 15.94], [-1.96, 5.29, 16.7], [-11.78, 3.0, 16.84], [-1.96, 0.7, 16.97], [-1.96, 7.39, 17.73], [-1.99, 4.84, 18.94], [-11.78, 3.85, 19.55], [-1.99, 1.48, 19.82], [-1.97, 6.93, 19.86], [-11.78, 5.97, 20.51], [-11.75, 3.29, 21.68], [-1.93, 2.46, 22.51], [-4.01, 0.46, 23.34], [-11.76, 5.34, 22.64], [-1.87, 4.49, 23.25], [-7.85, 3.09, 7.31], [-9.82, 2.13, 7.83], [-9.82, 7.4, 7.72], [-7.85, 5.11, 8.18], [-9.82, 4.17, 8.88], [-9.82, 1.57, 10.0], [-7.85, 0.56, 10.67], [-7.85, 5.97, 10.88], [-9.82, 3.62, 11.02], [-7.85, 2.64, 11.7], [-7.85, 0.1, 12.89], [-7.85, 6.79, 13.65], [-9.82, 4.49, 13.78], [-7.85, 2.2, 13.92], [-9.82, 1.17, 14.68], [-7.85, 6.33, 15.94], [-9.82, 5.29, 16.7], [-7.85, 3.0, 16.84], [-9.82, 0.7, 16.97], [-9.82, 7.39, 17.73], [-9.78, 4.83, 18.94], [-7.84, 3.88, 19.62], [-9.79, 1.47, 19.83], [-9.81, 6.93, 19.86], [-7.85, 6.01, 20.66], [-7.8, 3.43, 21.81], [-9.81, 2.44, 22.53], [-13.66, 7.7, 23.27], [-7.92, 5.42, 22.83], [-9.86, 4.49, 23.26], [-10.07, 2.46, 35.89], [-10.18, 4.18, 33.83], [-11.61, 3.31, 32.76], [-10.1, 2.45, 31.68], [-10.23, 4.17, 29.57], [-10.13, 2.49, 27.43], [-11.64, 3.37, 26.27], [-10.13, 4.19, 25.22], [-10.39, 7.61, 35.89], [-8.55, 1.6, 33.83], [-9.98, 0.74, 32.76], [-10.42, 7.6, 31.68], [-8.62, 1.6, 29.6], [-10.47, 7.6, 27.52], [-9.98, 0.8, 26.37], [-8.45, 1.61, 25.36], [-8.76, 5.03, 35.89], [-8.88, 6.75, 33.83], [-10.3, 5.89, 32.76], [-8.79, 5.03, 31.68], [-8.94, 6.71, 29.6], [-8.81, 5.01, 27.48], [-10.32, 5.89, 26.35], [-8.87, 6.82, 25.46], [-7.12, 2.46, 35.89], [-7.24, 4.18, 33.83], [-8.67, 3.31, 32.76], [-7.15, 2.45, 31.68], [-7.31, 4.17, 29.62], [-7.19, 2.45, 27.56], [-8.66, 3.33, 26.38], [-7.11, 4.13, 25.44], [-7.45, 7.61, 35.89], [-5.6, 1.6, 33.83], [-7.03, 0.74, 32.76], [-7.48, 7.6, 31.68], [-5.64, 1.59, 29.62], [-7.47, 7.56, 27.6], [-7.01, 0.75, 26.52], [-5.51, 1.53, 25.48], [-5.81, 5.03, 35.89], [-5.93, 6.75, 33.83], [-7.36, 5.89, 32.76], [-5.84, 5.03, 31.68], [-5.94, 6.74, 29.63], [-5.84, 5.03, 27.61], [-7.35, 5.87, 26.48], [-5.93, 6.72, 25.4], [-4.18, 2.46, 35.89], [-4.29, 4.18, 33.83], [-5.72, 3.31, 32.76], [-4.21, 2.45, 31.68], [-4.28, 4.18, 29.62], [-4.17, 2.45, 27.58], [-5.72, 3.27, 26.57], [-4.43, 4.15, 25.43], [-4.5, 7.61, 35.89], [-2.66, 1.6, 33.83], [-4.09, 0.74, 32.76], [-4.53, 7.6, 31.68], [-2.64, 1.61, 29.6], [-4.51, 7.59, 27.56], [-4.07, 0.68, 26.57], [-2.76, 1.57, 25.4], [-2.87, 5.03, 35.89], [-2.99, 6.75, 33.83], [-4.41, 5.89, 32.76], [-2.9, 5.03, 31.68], [-2.98, 6.73, 29.6], [-2.87, 5.02, 27.49], [-4.42, 5.88, 26.47], [-2.98, 6.81, 25.44], [-1.23, 2.46, 35.89], [-1.35, 4.18, 33.83], [-2.78, 3.31, 32.76], [-1.26, 2.45, 31.68], [-1.35, 4.18, 29.57], [-1.24, 2.51, 27.45], [-2.82, 3.32, 26.39], [-1.47, 4.19, 25.22], [-13.34, 7.61, 35.89], [-11.49, 1.6, 33.83], [-1.14, 0.74, 32.76], [-13.37, 7.6, 31.68], [-11.52, 1.62, 29.57], [-13.36, 7.62, 27.49], [-1.17, 0.79, 26.42], [-11.54, 1.62, 25.29], [-11.7, 5.03, 35.89], [-11.82, 6.75, 33.83], [-13.25, 5.89, 32.76], [-11.73, 5.03, 31.68], [-11.86, 6.72, 29.58], [-11.74, 5.04, 27.4], [-13.23, 5.9, 26.32], [-11.8, 6.87, 25.28]], "relaxed_positions_A": [[-3.93, 3.09, 7.31], [-5.89, 2.13, 7.83], [-5.89, 7.4, 7.72], [-3.93, 5.11, 8.18], [-5.89, 4.17, 8.88], [-5.89, 1.57, 10.0], [-3.93, 0.56, 10.67], [-3.93, 5.97, 10.88], [-5.89, 3.62, 11.02], [-3.93, 2.64, 11.7], [-3.93, 0.1, 12.89], [-3.93, 6.79, 13.65], [-5.89, 4.49, 13.78], [-3.93, 2.2, 13.92], [-5.89, 1.17, 14.68], [-3.93, 6.33, 15.94], [-5.89, 5.29, 16.7], [-3.93, 3.0, 16.84], [-5.89, 0.7, 16.97], [-5.89, 7.39, 17.73], [-5.89, 4.86, 19.0], [-3.94, 3.83, 19.76], [-5.89, 1.49, 19.96], [-5.89, 6.96, 20.03], [-3.9, 5.97, 20.74], [-3.98, 3.38, 22.0], [-5.88, 2.46, 22.97], [-9.95, 7.72, 23.61], [-3.89, 5.45, 23.05], [-5.86, 4.64, 24.17], [-11.78, 3.09, 7.31], [-1.97, 2.13, 7.83], [-1.96, 7.4, 7.72], [-11.78, 5.11, 8.18], [-1.96, 4.17, 8.88], [-1.96, 1.57, 10.0], [-11.78, 0.56, 10.67], [-11.78, 5.97, 10.88], [-1.96, 3.62, 11.02], [-11.78, 2.64, 11.7], [-11.78, 0.1, 12.89], [-11.78, 6.79, 13.65], [-1.96, 4.49, 13.78], [-11.78, 2.2, 13.92], [-1.96, 1.17, 14.68], [-11.78, 6.33, 15.94], [-1.96, 5.29, 16.7], [-11.78, 3.0, 16.84], [-1.96, 0.7, 16.97], [-1.96, 7.39, 17.73], [-1.97, 4.83, 18.97], [-11.76, 3.8, 19.68], [-1.97, 1.49, 19.89], [-1.96, 6.94, 19.97], [-11.77, 5.95, 20.64], [-11.73, 3.27, 21.86], [-1.92, 2.38, 22.74], [-3.88, 0.16, 23.34], [-11.75, 5.36, 22.87], [-1.88, 4.46, 23.52], [-7.85, 3.09, 7.31], [-9.82, 2.13, 7.83], [-9.82, 7.4, 7.72], [-7.85, 5.11, 8.18], [-9.82, 4.17, 8.88], [-9.82, 1.57, 10.0], [-7.85, 0.56, 10.67], [-7.85, 5.97, 10.88], [-9.82, 3.62, 11.02], [-7.85, 2.64, 11.7], [-7.85, 0.1, 12.89], [-7.85, 6.79, 13.65], [-9.82, 4.49, 13.78], [-7.85, 2.2, 13.92], [-9.82, 1.17, 14.68], [-7.85, 6.33, 15.94], [-9.82, 5.29, 16.7], [-7.85, 3.0, 16.84], [-9.82, 0.7, 16.97], [-9.82, 7.39, 17.73], [-9.78, 4.84, 18.97], [-7.82, 3.83, 19.77], [-9.79, 1.48, 19.91], [-9.79, 6.94, 19.97], [-7.86, 5.97, 20.77], [-7.76, 3.38, 22.01], [-9.77, 2.37, 22.79], [-13.65, 7.69, 23.55], [-7.85, 5.46, 23.08], [-9.84, 4.47, 23.53], [-10.11, 2.42, 36.16], [-10.23, 4.14, 34.1], [-11.66, 3.28, 33.02], [-10.14, 2.42, 31.94], [-10.31, 4.13, 29.85], [-10.18, 2.45, 27.73], [-11.68, 3.33, 26.55], [-10.17, 4.16, 25.5], [-10.44, 7.57, 36.16], [-8.59, 1.57, 34.1], [-10.02, 0.7, 33.02], [-10.47, 7.56, 31.94], [-8.71, 1.56, 29.88], [-10.52, 7.55, 27.82], [-10.03, 0.76, 26.67], [-8.5, 1.59, 25.69], [-8.8, 5.0, 36.16], [-8.92, 6.71, 34.1], [-10.35, 5.85, 33.02], [-8.83, 4.99, 31.94], [-9.0, 6.68, 29.89], [-8.86, 4.97, 27.78], [-10.35, 5.86, 26.63], [-8.88, 6.79, 25.77], [-7.17, 2.42, 36.16], [-7.29, 4.14, 34.1], [-8.71, 3.28, 33.02], [-7.2, 2.42, 31.94], [-7.37, 4.15, 29.9], [-7.25, 2.42, 27.88], [-8.71, 3.3, 26.68], [-7.17, 4.09, 25.73], [-7.5, 7.57, 36.16], [-5.65, 1.57, 34.1], [-7.08, 0.7, 33.02], [-7.52, 7.56, 31.94], [-5.7, 1.56, 29.9], [-7.5, 7.52, 27.89], [-7.08, 0.7, 26.85], [-5.61, 1.55, 25.89], [-5.86, 5.0, 36.16], [-5.98, 6.71, 34.1], [-7.4, 5.85, 33.02], [-5.89, 4.99, 31.94], [-5.99, 6.71, 29.92], [-5.88, 5.01, 27.88], [-7.39, 5.84, 26.76], [-5.96, 6.69, 25.67], [-4.22, 2.42, 36.16], [-4.34, 4.14, 34.1], [-5.77, 3.28, 33.02], [-4.25, 2.42, 31.94], [-4.35, 4.14, 29.89], [-4.21, 2.4, 27.87], [-5.77, 3.27, 26.88], [-4.46, 4.09, 25.72], [-4.55, 7.57, 36.16], [-2.7, 1.57, 34.1], [-4.13, 0.7, 33.02], [-4.58, 7.56, 31.94], [-2.7, 1.56, 29.88], [-4.55, 7.56, 27.83], [-4.11, 0.64, 26.83], [-2.81, 1.53, 25.67], [-2.91, 5.0, 36.16], [-3.03, 6.71, 34.1], [-4.46, 5.85, 33.02], [-2.94, 4.99, 31.94], [-3.05, 6.68, 29.87], [-2.92, 4.98, 27.77], [-4.46, 5.84, 26.74], [-3.03, 6.77, 25.73], [-1.28, 2.42, 36.16], [-1.4, 4.14, 34.1], [-2.82, 3.28, 33.02], [-1.31, 2.42, 31.94], [-1.42, 4.13, 29.85], [-1.3, 2.46, 27.72], [-2.85, 3.28, 26.65], [-1.5, 4.16, 25.49], [-13.39, 7.57, 36.16], [-11.54, 1.57, 34.1], [-1.19, 0.7, 33.02], [-13.41, 7.56, 31.94], [-11.59, 1.58, 29.85], [-13.42, 7.57, 27.77], [-1.22, 0.75, 26.68], [-11.57, 1.6, 25.59], [-11.75, 5.0, 36.16], [-11.87, 6.71, 34.1], [-13.29, 5.85, 33.02], [-11.78, 4.99, 31.94], [-11.94, 6.67, 29.86], [-11.8, 4.99, 27.68], [-13.28, 5.86, 26.61], [-11.83, 6.82, 25.61]], "largest_force_eV_per_A": 0.078}, "run_times": ["structure search with the learned potential PET-MAD and D3 (186 atoms): 367 s on 16 vCPUs (AMD EPYC).", "r²SCAN+rVV10 potentials and edges of a bulk crystal in our DFT code (5 atoms): 9 s on 16 vCPUs (Intel Xeon).", "HSE06 band edges of a bulk crystal in our DFT code (5 atoms): 87 s on 16 vCPUs (Intel Xeon).", "r²SCAN+rVV10 relaxation of a slab in our DFT code, 3 runs (90 to 186 atoms): 43 to 1,028 s each on 16 vCPUs (AMD EPYC, Intel Xeon).", "r²SCAN+rVV10 single point of a slab in our DFT code (186 atoms): 220 s on 60 vCPUs (AMD EPYC).", "r²SCAN+rVV10 single point of a slab in our DFT code, 2 runs (90 to 96 atoms): 128 to 183 s each on 16 vCPUs (Intel Xeon)."]}